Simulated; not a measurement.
{"property": "structure and energy of a dislocation's core", "host": "AlP", "host_structure": "zinc-blende", "dislocation": "perfect 60° dislocation", "burgers_vector": "1/2⟨110⟩, 3.87 Å long", "line": "⟨110⟩", "glide_plane": "{111}", "form": "glide set, with a 5/7 ring and a single period (rings as seen along the line)", "series": "The perfect 60° dislocation by host and by form, and the dislocations of AlP.", "cell": "A periodic cell of 288 atoms, 7.7 Å long along the line, has two straight dislocations of opposite sign. Each lies 19 Å from the nearest other, and the cell was strained to cancel its mean stress, except along the line. They were begun undissociated, and the cell is too small for widely split partials. The two cores are chemically unlike, and can carry opposite charges, which shifts each one's electrostatic potential.", "method": "Plane-wave PAW DFT, at 0 K, with no vibrations or spin–orbit coupling. Every run has a cutoff of 330 eV (the middle of its fade, and below the program's default for many elements) and Gaussian smearing of 0.01 eV. r²SCAN relaxed the structures, at its own lattice. The values in HSE06 and a dielectric-dependent r²SCAN hybrid (13.6% exact exchange, which is 1/ε∞ in r²SCAN) are single points on those. Each supercell's energy follows the DFT code's search for lower electronic states, magnetic ones included. Forces are under 0.005 eV/Å on a 1×1×2 k-mesh that is shifted by a quarter step. The final energies and bands are on Γ-centred meshes, of 1×1×6 in r²SCAN, and 1×1×4 in HSE06 and the dielectric-dependent r²SCAN hybrid.", "search": "Classical potentials, fitted to other crystals of this sort or to this one, relaxed 9527 starts from elasticity, some after heating. DFT relaxed 4 of their low or well-known forms. The learned potential PET-MAD then relaxed 320 random leaps from the lowest, and DFT relaxed 4 of its other forms. Only neutral, stoichiometric cells of this period were tried.", "definition": "Energies are for each Å of one dislocation, as the mean of the two. The excess is over the same atoms in the perfect crystal, and depends on this cell. The core's energy is that less the array's anisotropic elastic energy, such that a lone dipole of width d along x has 2 E_core + 2 K ln(d/b). So it depends on the choice of b as the core's radius. The excess volume is the cell's over the crystal's for the same atoms, at the crystal's length along the line. Forms are compared by the core's energy, with r²SCAN's elastic energies in every method.", "known_errors": "This kind of calculation missed its check against measurements. Only 4 of 11 HSE06 level depths were within a factor of 1.5 (median error 61%), and those of partials in CdTe, ZnSe and GaN, which charge each other in these cells, were 680–850% too deep. r²SCAN matched 9 of 11 imaged forms, no better than guessing, missing AlN's edge and GaN's mixed core. Two spacings in CdTe were 1% and 11% too wide. Energies and bond lengths are unchecked. For the lowest forms of 12 partials and Lomer dislocations, a cell with 1.8 times the atoms changed the core's energy by 0.005 eV/Å (2%) on average, and the array's HSE06 gap by 0.05 eV (5%). Split and metallic cores can change several times as much. In 19 random cases, twice as many leaps from another seed found a lower form twice, by up to 0.015 eV/Å (4%), and once missed the first search's, by 0.07 eV/Å (12%). In 58 tests of r²SCAN, PBEsol and RPBE on small cells, these settings gave forces within 0.5% of those at 600 eV with the default cores.", "excess_energy_eV_per_ang": {"r²SCAN": 1.146, "HSE06": 1.127, "dielectric-dependent r²SCAN hybrid": 1.172}, "in_r²SCAN": {"core_energy_eV_per_ang": 0.463, "elastic_energy_eV_per_ang": 0.684, "prefactor_K_eV_per_ang": 0.482, "excess_volume_ang3_per_ang": 0.2, "crystal": {"lattice_ang": {"a": 5.478}, "stiffness_GPa": {"C11": 137, "C12": 67, "C44": 67}}}, "forms": {"energy_over_r²SCAN's_lowest_form_eV_per_ang": {"glide set, with a 5/7 ring and a single period (rings as seen along the line)": {"r²SCAN": 0.0, "HSE06": 0.0, "dielectric-dependent r²SCAN hybrid": 0.0}, "Al core: glide set, with a 5/7 ring and a single period; P core: another bonding, which relaxed from the start 'glide set, with a 5/7 ring and its core atoms paired along the line' (rings as seen along the line)": {"r²SCAN": 0.035, "HSE06": 0.033, "dielectric-dependent r²SCAN hybrid": 0.037}, "shuffle set, with a fivefold column": {"r²SCAN": 0.133, "HSE06": 0.136, "dielectric-dependent r²SCAN hybrid": 0.14}}}, "Kohn_Sham_levels": {"about": "In eV above the perfect crystal's valence edge, as the potential at the atoms farthest from the cores places it, and at the mesh's k-points. Each lowest_empty_level includes any fall that r²SCAN finds on a mesh with 3×3 points across the line, which catches valleys away from Γ. They include the shifts from the array's strain. Where has_gap is false, bands overlap or are partly filled. bands has up to four filled and four empty ones that reach into the gap (in a magnetic cell each is one spin's), each as its lowest and highest level, its filling, and at its end nearest mid-gap its shares within 2.3 bonds of the Al core and the P core (where an even spread gives 0.12).", "r²SCAN": {"crystal's_gap": 1.92, "highest_filled_level": 0.66, "lowest_empty_level": 1.48, "has_gap": true}, "HSE06": {"crystal's_gap": 2.28, "highest_filled_level": 0.65, "lowest_empty_level": 1.85, "has_gap": true, "bands": [[0.06, 0.14, 1.0, 0.53, 0.05], [0.06, 0.23, 1.0, 0.0, 0.89], [0.25, 0.51, 1.0, 0.0, 0.9], [0.4, 0.65, 1.0, 0.0, 0.92], [1.85, 2.67, 0.0, 0.81, 0.0], [2.11, 2.68, 0.0, 0.09, 0.08], [2.13, 2.75, 0.0, 0.31, 0.03]]}, "dielectric-dependent r²SCAN hybrid": {"crystal's_gap": 2.58, "highest_filled_level": 0.68, "lowest_empty_level": 2.12, "has_gap": true}}, "structure_in_r²SCAN": {"about": "z is along the line, and y normal to {111}. The atoms nearest to a core are given as element, x, y and z in Å from its middle, and Löwdin charge in e (less the cell's mean). Atoms count as bonded within 1.2 times the crystal's bond, and like ones that share no unlike neighbour within 1.22 times their covalent radii's sum and 1.4 bonds (1.5 if both lack a neighbour). A core is named after the element of most of its oddly bonded atoms.", "cell_ang": [[18.24, -19.05, -0.87], [21.89, 19.05, 0.43], [0.0, 0.0, 7.75]], "Al core": {"period_ang": 3.87, "in_7.75_ang_of_line": {"rings_of_3_4_5_or_7_atoms": {"5": 2, "7": 6}, "atoms_without_their_four_usual_neighbours": {"Al bonded to 1 Al and 2 P": 2, "Al bonded to 1 Al and 3 P": 2}}, "shortest_and_longest_bonds_ang": {"Al–P": [2.29, 2.55], "Al–Al": [2.52, 2.52]}, "least_and_greatest_bond_angle_deg": [93, 141], "least_and_greatest_Voronoi_volume_percent_over_the_crystal's": [-6.6, 20.8], "electron's_potential_energy_around_it_over_the_far_atoms'_eV": -0.14, "atoms": ["Al 0.00 1.02 2.33 0.29", "Al 0.00 1.03 6.21 0.29", "P -1.91 -0.21 5.97 -0.38", "P -1.91 -0.21 2.10 -0.38", "Al 2.40 0.80 3.09 0.18", "Al 2.40 0.80 6.97 0.18", "Al -1.22 -2.51 6.32 0.39", "Al -1.22 -2.51 2.45 0.39", "Al -3.08 0.62 3.99 0.40", "Al -3.08 0.62 0.12 0.40", "P 0.13 -3.15 0.58 -0.39", "P 0.12 -3.15 4.45 -0.39", "P -0.29 3.16 5.35 -0.39", "P -0.29 3.16 1.48 -0.39", "P 3.27 -0.22 4.99 -0.37", "P 3.28 -0.22 1.12 -0.37", "Al 2.58 -2.52 4.74 0.40", "Al 2.58 -2.52 0.87 0.40", "Al -1.40 3.92 3.44 0.38", "Al -1.40 3.92 7.32 0.38", "P 2.90 3.10 3.27 -0.39", "P 2.90 3.10 7.14 -0.39", "Al 1.90 3.94 5.23 0.39", "Al 1.90 3.94 1.36 0.39"]}, "P core": {"period_ang": 3.87, "in_7.75_ang_of_line": {"rings_of_3_4_5_or_7_atoms": {"5": 2, "7": 6}, "atoms_without_their_four_usual_neighbours": {"P bonded to 2 Al and 1 P": 2, "P bonded to 3 Al and 1 P": 2}}, "shortest_and_longest_bonds_ang": {"Al–P": [2.3, 2.5], "P–P": [2.2, 2.2]}, "least_and_greatest_bond_angle_deg": [82, 134], "least_and_greatest_Voronoi_volume_percent_over_the_crystal's": [-7.9, 9.1], "electron's_potential_energy_around_it_over_the_far_atoms'_eV": 0.09, "atoms": ["P -0.72 -0.18 3.00 -0.16", "P -0.72 -0.18 6.87 -0.16", "P 1.19 -0.10 4.10 -0.27", "P 1.19 -0.10 0.23 -0.27", "Al -1.52 0.85 1.05 0.38", "Al -1.52 0.85 4.92 0.38", "Al -1.33 -2.45 2.70 0.38", "Al -1.33 -2.45 6.57 0.38", "Al 1.72 -2.37 0.41 0.38", "Al 1.72 -2.37 4.29 0.38", "Al 3.16 0.81 3.32 0.37", "Al 3.16 0.81 7.20 0.37", "P -0.92 3.19 1.10 -0.38", "P -0.92 3.19 4.97 -0.38", "P -0.38 -3.32 4.60 -0.39", "P -0.38 -3.32 0.73 -0.39", "P -3.89 0.12 1.05 -0.40", "P -3.89 0.12 4.92 -0.40", "Al 1.48 3.88 1.21 0.41", "Al 1.48 3.88 5.08 0.41", "P 2.73 3.18 3.17 -0.39", "P 2.73 3.18 7.05 -0.39", "P 2.80 -3.17 2.33 -0.39", "P 2.80 -3.17 6.20 -0.39", "P 4.40 0.04 1.47 -0.40", "P 4.40 0.04 5.35 -0.40"]}}, "run_times": ["r²SCAN relaxations of a clean dipole's atoms and cell, in the DFT code, 7 runs (288 atoms): 238 to 589 s each on 16 vCPUs (AMD EPYC).", "r²SCAN band edges of a clean dipole, in the DFT code, 2 runs (288 atoms): 36 to 45 s each on 16 vCPUs (AMD EPYC).", "r²SCAN band edges of a clean dipole, in the DFT code (288 atoms): 21 s on one H200.", "r²SCAN single point of a clean dipole, with a search for lower electronic states, in the DFT code (288 atoms): 233 s on 16 vCPUs (AMD EPYC).", "HSE06 single point of a clean dipole, with a search for lower electronic states, in the DFT code (288 atoms): 33 s on one H200.", "dielectric-dependent r²SCAN hybrid single point of a clean dipole, with a search for lower electronic states, in the DFT code (288 atoms): 37 s on one H200.", "a search for other forms of the cores, with the learned potential PET-MAD, 2 runs (288 atoms): 465 to 579 s each on 16 vCPUs (AMD EPYC).", "r²SCAN single point of the perfect supercell, with a search for lower electronic states, in the DFT code (288 atoms): 145 s on 16 vCPUs (AMD EPYC).", "HSE06 single point of the perfect supercell, with a search for lower electronic states, in the DFT code (288 atoms): 24 s on one H200.", "dielectric-dependent r²SCAN hybrid single point of the perfect supercell, with a search for lower electronic states, in the DFT code (288 atoms): 34 s on one H200."]}